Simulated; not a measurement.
{"series": "Thermal ALD from Ir(C2H4)2(acac) and B2H6", "what_changes": "the film or its face", "about": "These values are gathered from the members' own records, and the series may have further members that aren't given here. A pair of members is compared in the methods that have both. The methods disagree on it if two put it in opposite orders, each by more than any stated margin, and it's otherwise too close to tell if one is within that margin. Signs are counted likewise. A percentage is null where the mean size is within the margin. Agreement between methods doesn't show that they're right.", "quantities": [{"quantity": "the lowest temperature at which one dose of the precursor by itself leaves a C atom a nm² in broken ligands, in K", "methods_and_checks": ["Our own mean-field simulations of thermal ALD on one face of the film, every 25 °C from 50 to 650 °C, with rate constants from plane-wave DFT: rev-vdW-DF2's structures and vibrations, and each functional's single points. Doses are 10 Pa of the precursor for 2 s and 100 Pa of each co-reactant for 10 s. optB88-vdW is close kin to rev-vdW-DF2, and RPBE has no dispersion, which can give a molecule a false barrier to landing. The model has only the film's own surface and buries free carbon only where a quantity says so, so it can miss the decomposition that ends a real window. It assumes that by-products never return, so that an uphill cycle can run, that a dose of Si or B limits itself, and that just one layer of a compound film can react in a cycle, and mixes freely. It also assumes that H and a co-reactant's own species don't crowd the precursor's, though in DFT's layers they do. Many windows rest on that, so a note gives rev-vdW-DF2's value with shared crowding where it differs. Each cycle has its own list of steps, whose choice can change a carbon-bearing precursor's growth hundreds of times, and decide whether there is any. A full layer can jam, since a step's products need their whole size in it, which can give a false lack of growth. Growth can be very sensitive to those sizes: making one residue 7% smaller cut one cycle's a hundredfold, and giving fragments that differ only in H their own sizes, in place of one, moved some onsets by over 200 K, in several functionals alike. Growth counts as the film's where it's near its composition, the precursor doesn't go on depositing with its residues, and no one foreign solid stays favoured, with over one atom a nm² of its foreign elements on the face, through all the doses (in unlimited growth, the precursor's) of the last cycle, or of most of the last ones where they swing. One usually is after some dose, so a real film may be impure. Growth doesn't count as self-limited where a longer dose of the precursor, or of a co-reactant with Al or Zn, was found to raise the deposit steeply, to several layers. All four functionals put every checked deposition from a halide, a carbonyl or RuO4 too far uphill, by about half of its enthalpy's mean size, so a lack of growth, or etching, may be false even where they agree. This model missed our pass mark against published processes (70% of each outcome right, and temperatures within 50 K, better than guessing their median and 75% in order). So did an earlier version, whose cases guided its changes. It ran at its own doses, on flat faces, and is fitted to no case, but wasn't built blind to any. Growth counted, self-limited or not, at any temperature that the paper tried, unless one foreign solid stayed favoured. The figures are rev-vdW-DF2's. Its new cases are too few for a pass. Of 6 processes that grew the metal, it grew it in 3, but all of those are just old cases with one more dose. In 6 that grew an oxide or a nitride, it grew no metal, but nothing else either. For 7 precursors, its temperatures of decomposition were a mean 219 K from the published ones (42% of the absolute temperature; +162 K with its sign), or 120 K (23%; +40 K) if their carbon can become graphite, against 85 K for guessing their median. Many of the published ones are only upper bounds, and one is disputed. On the old cases, which are no test of the changes, it grew the metal in 19 of the 24 that did (RPBE in 4, and rev-vdW-DF2 in 2 if every adsorbate crowds every other), and wrongly in 3 of the 11 that didn't. It was off by 78 K (16%; +58 K) in 18 lowest reported temperatures of growth, against 47 K for guessing, and by 267 K (50%; +255 K) in 8 of decomposition, or 126 K (24%; +37 K) with graphite, against 86 K. Temperatures outside 50 to 650 °C count as those ends, and without graphite 9 of the 15 precursors didn't decompose below 650 °C. Most of the processes that grew the metal burn the ligands of Ru, Rh or Ir, and none confirms the model's growth from a chloride, or of a silicide or an aluminide. The model also missed our pass mark on published processes for Co, Cu, Ni, Pt, W and four nitrides, with no silicide or aluminide among them. They were listed beforehand, but the model was then changed after runs on closely related cycles, and a few weren't calculated. In rev-vdW-DF2 it grew the metal in 13 of 15 that did (7 if every adsorbate crowds every other, and 4 in RPBE), though two of those were only a Cu precursor's own decomposition. The count stayed at 13 until more of nitrogen's steps were added, which made it 14, but that came after these results had been seen, so the gain is no test. It grew the metal in just 2 of 12 more that had been set aside as poorer tests. It grew a conducting nitride in 2 of 10 that did, and only from 450 °C. Of 28 that gave an oxide, another nitride or nothing, it wrongly grew the conductor in 11 (4 with that crowding), and nothing in 14. With O₂ or O₃ as the only co-reactant, all 12 processes of Co, Cu, Ni and W really gave oxides, but it gave the metal in 7. It was off by a mean 122 K (23% of the absolute temperature; +89 K with its sign) in 11 lowest reported temperatures of growth, most of all on the nitrides, against 79 K for guessing their median. In 11 temperatures of decomposition, many only bounds and none on Cu or Ni, it was off by 264 K (51%; +264 K), or 135 K (26%; +84 K) with graphite, against 66 K. Those figures count as 650 °C the 2 that didn't grow below that, and the 7 that didn't decompose (1 with graphite)."], "members": [{"member": "Ir(100)", "note": "Perhaps lower in rev-vdW-DF2, r²SCAN+rVV10, optB88-vdW and RPBE. As the precursor lands, a ligand already lets go of much of its hold on the metal, so its binding includes that, and its first barriers aren't those of the whole molecule. Whether a search finds such a form is partly chance, and can make similar precursors' binding differ by over 2 eV. The precursor's carbon has no sink in the model's main runs, so any that stays shuts the face, and limits the growth by assumption. A lack of deposition by the precursor alone, or a window's upper end, is therefore no sign that it's stable. In the other limit, if its carbon can also become graphite with no barrier, which may be too easy, the precursor alone first goes on depositing at 175 °C in rev-vdW-DF2. Only bare C atoms and chains become graphite, so any other fragments can jam the face, and delay that by over 100 K.", "rev-vdW-DF2": 323.0, "r²SCAN+rVV10": 323.0, "optB88-vdW": 323.0, "RPBE": 323.0}, {"member": "Ir(111)", "note": "None up to 923 K in RPBE. Perhaps lower in rev-vdW-DF2, r²SCAN+rVV10 and optB88-vdW. The precursor's carbon has no sink in the model's main runs, so any that stays shuts the face, and limits the growth by assumption. A lack of deposition by the precursor alone, or a window's upper end, is therefore no sign that it's stable. In the other limit, if its carbon can also become graphite with no barrier, which may be too easy, the precursor alone first goes on depositing at 150 °C in rev-vdW-DF2. Only bare C atoms and chains become graphite, so any other fragments can jam the face, and delay that by over 100 K.", "rev-vdW-DF2": 323.0, "r²SCAN+rVV10": 323.0, "optB88-vdW": 323.0}, {"member": "Ir(211)", "note": "Perhaps lower in rev-vdW-DF2, r²SCAN+rVV10, optB88-vdW and RPBE. In the model all sites are alike, and each fragment and top has the best place that was found, so on this face every site can act as the step's edge, and the terraces have no paths of their own. The precursor's carbon has no sink in the model's main runs, so any that stays shuts the face, and limits the growth by assumption. A lack of deposition by the precursor alone, or a window's upper end, is therefore no sign that it's stable. In the other limit, if its carbon can also become graphite with no barrier, which may be too easy, the precursor alone first goes on depositing at 200 °C in rev-vdW-DF2. Only bare C atoms and chains become graphite, so any other fragments can jam the face, and delay that by over 100 K.", "rev-vdW-DF2": 323.0, "r²SCAN+rVV10": 323.0, "optB88-vdW": 323.0, "RPBE": 323.0}], "agreement": {"margin": 25.0, "all methods but RPBE": {"on_each_member's_sign": {"agree": 3, "disagree": 0}, "on_each_pair's_order": {"agree": 0, "disagree": 0, "too_close_to_tell": 3}}, "all methods": {"on_each_member's_sign": {"agree": 3, "disagree": 0}, "on_each_pair's_order": {"agree": 0, "disagree": 0, "too_close_to_tell": 3}}, "r²SCAN+rVV10 against rev-vdW-DF2": {"on_each_member's_sign": {"agree": 3, "disagree": 0}, "on_each_pair's_order": {"agree": 0, "disagree": 0, "too_close_to_tell": 3}, "mean_difference": 0.0, "mean_absolute_difference_as_percent_of_the_mean_size": 0.0, "mean_absolute_difference_in_changes_between_members_as_percent_of_their_mean_size": null}, "optB88-vdW against rev-vdW-DF2": {"on_each_member's_sign": {"agree": 3, "disagree": 0}, "on_each_pair's_order": {"agree": 0, "disagree": 0, "too_close_to_tell": 3}, "mean_difference": 0.0, "mean_absolute_difference_as_percent_of_the_mean_size": 0.0, "mean_absolute_difference_in_changes_between_members_as_percent_of_their_mean_size": null}, "RPBE against rev-vdW-DF2": {"on_each_member's_sign": {"agree": 2, "disagree": 0}, "on_each_pair's_order": {"agree": 0, "disagree": 0, "too_close_to_tell": 1}, "mean_difference": 0.0, "mean_absolute_difference_as_percent_of_the_mean_size": 0.0, "mean_absolute_difference_in_changes_between_members_as_percent_of_their_mean_size": null}}}, {"quantity": "the lowest temperature at which the precursor by itself goes on depositing if its carbon can also become graphite with no barrier, in K", "methods_and_checks": ["Our own mean-field simulations of thermal ALD on one face of the film, every 25 °C from 50 to 650 °C, with rate constants from plane-wave DFT: rev-vdW-DF2's structures and vibrations, and each functional's single points. Doses are 10 Pa of the precursor for 2 s and 100 Pa of each co-reactant for 10 s. optB88-vdW is close kin to rev-vdW-DF2, and RPBE has no dispersion, which can give a molecule a false barrier to landing. The model has only the film's own surface and buries free carbon only where a quantity says so, so it can miss the decomposition that ends a real window. It assumes that by-products never return, so that an uphill cycle can run, that a dose of Si or B limits itself, and that just one layer of a compound film can react in a cycle, and mixes freely. It also assumes that H and a co-reactant's own species don't crowd the precursor's, though in DFT's layers they do. Many windows rest on that, so a note gives rev-vdW-DF2's value with shared crowding where it differs. Each cycle has its own list of steps, whose choice can change a carbon-bearing precursor's growth hundreds of times, and decide whether there is any. A full layer can jam, since a step's products need their whole size in it, which can give a false lack of growth. Growth can be very sensitive to those sizes: making one residue 7% smaller cut one cycle's a hundredfold, and giving fragments that differ only in H their own sizes, in place of one, moved some onsets by over 200 K, in several functionals alike. Growth counts as the film's where it's near its composition, the precursor doesn't go on depositing with its residues, and no one foreign solid stays favoured, with over one atom a nm² of its foreign elements on the face, through all the doses (in unlimited growth, the precursor's) of the last cycle, or of most of the last ones where they swing. One usually is after some dose, so a real film may be impure. Growth doesn't count as self-limited where a longer dose of the precursor, or of a co-reactant with Al or Zn, was found to raise the deposit steeply, to several layers. All four functionals put every checked deposition from a halide, a carbonyl or RuO4 too far uphill, by about half of its enthalpy's mean size, so a lack of growth, or etching, may be false even where they agree. This model missed our pass mark against published processes (70% of each outcome right, and temperatures within 50 K, better than guessing their median and 75% in order). So did an earlier version, whose cases guided its changes. It ran at its own doses, on flat faces, and is fitted to no case, but wasn't built blind to any. Growth counted, self-limited or not, at any temperature that the paper tried, unless one foreign solid stayed favoured. The figures are rev-vdW-DF2's. Its new cases are too few for a pass. Of 6 processes that grew the metal, it grew it in 3, but all of those are just old cases with one more dose. In 6 that grew an oxide or a nitride, it grew no metal, but nothing else either. For 7 precursors, its temperatures of decomposition were a mean 219 K from the published ones (42% of the absolute temperature; +162 K with its sign), or 120 K (23%; +40 K) if their carbon can become graphite, against 85 K for guessing their median. Many of the published ones are only upper bounds, and one is disputed. On the old cases, which are no test of the changes, it grew the metal in 19 of the 24 that did (RPBE in 4, and rev-vdW-DF2 in 2 if every adsorbate crowds every other), and wrongly in 3 of the 11 that didn't. It was off by 78 K (16%; +58 K) in 18 lowest reported temperatures of growth, against 47 K for guessing, and by 267 K (50%; +255 K) in 8 of decomposition, or 126 K (24%; +37 K) with graphite, against 86 K. Temperatures outside 50 to 650 °C count as those ends, and without graphite 9 of the 15 precursors didn't decompose below 650 °C. Most of the processes that grew the metal burn the ligands of Ru, Rh or Ir, and none confirms the model's growth from a chloride, or of a silicide or an aluminide. The model also missed our pass mark on published processes for Co, Cu, Ni, Pt, W and four nitrides, with no silicide or aluminide among them. They were listed beforehand, but the model was then changed after runs on closely related cycles, and a few weren't calculated. In rev-vdW-DF2 it grew the metal in 13 of 15 that did (7 if every adsorbate crowds every other, and 4 in RPBE), though two of those were only a Cu precursor's own decomposition. The count stayed at 13 until more of nitrogen's steps were added, which made it 14, but that came after these results had been seen, so the gain is no test. It grew the metal in just 2 of 12 more that had been set aside as poorer tests. It grew a conducting nitride in 2 of 10 that did, and only from 450 °C. Of 28 that gave an oxide, another nitride or nothing, it wrongly grew the conductor in 11 (4 with that crowding), and nothing in 14. With O₂ or O₃ as the only co-reactant, all 12 processes of Co, Cu, Ni and W really gave oxides, but it gave the metal in 7. It was off by a mean 122 K (23% of the absolute temperature; +89 K with its sign) in 11 lowest reported temperatures of growth, most of all on the nitrides, against 79 K for guessing their median. In 11 temperatures of decomposition, many only bounds and none on Cu or Ni, it was off by 264 K (51%; +264 K), or 135 K (26%; +84 K) with graphite, against 66 K. Those figures count as 650 °C the 2 that didn't grow below that, and the 7 that didn't decompose (1 with graphite)."], "members": [{"member": "Ir(100)", "note": "No temperature can be given in RPBE. With shared crowding, 473 K. As the precursor lands, a ligand already lets go of much of its hold on the metal, so its binding includes that, and its first barriers aren't those of the whole molecule. Whether a search finds such a form is partly chance, and can make similar precursors' binding differ by over 2 eV. The precursor's carbon has no sink in the model's main runs, so any that stays shuts the face, and limits the growth by assumption. A lack of deposition by the precursor alone, or a window's upper end, is therefore no sign that it's stable. In the other limit, if its carbon can also become graphite with no barrier, which may be too easy, the precursor alone first goes on depositing at 175 °C in rev-vdW-DF2. Only bare C atoms and chains become graphite, so any other fragments can jam the face, and delay that by over 100 K.", "rev-vdW-DF2": 448.0, "r²SCAN+rVV10": 448.0, "optB88-vdW": 448.0}, {"member": "Ir(111)", "note": "No temperature can be given in RPBE. With shared crowding, 448 K. The precursor's carbon has no sink in the model's main runs, so any that stays shuts the face, and limits the growth by assumption. A lack of deposition by the precursor alone, or a window's upper end, is therefore no sign that it's stable. In the other limit, if its carbon can also become graphite with no barrier, which may be too easy, the precursor alone first goes on depositing at 150 °C in rev-vdW-DF2. Only bare C atoms and chains become graphite, so any other fragments can jam the face, and delay that by over 100 K.", "rev-vdW-DF2": 423.0, "r²SCAN+rVV10": 473.0, "optB88-vdW": 423.0}, {"member": "Ir(211)", "note": "In the model all sites are alike, and each fragment and top has the best place that was found, so on this face every site can act as the step's edge, and the terraces have no paths of their own. The precursor's carbon has no sink in the model's main runs, so any that stays shuts the face, and limits the growth by assumption. A lack of deposition by the precursor alone, or a window's upper end, is therefore no sign that it's stable. In the other limit, if its carbon can also become graphite with no barrier, which may be too easy, the precursor alone first goes on depositing at 200 °C in rev-vdW-DF2. Only bare C atoms and chains become graphite, so any other fragments can jam the face, and delay that by over 100 K.", "rev-vdW-DF2": 473.0, "r²SCAN+rVV10": 498.0, "optB88-vdW": 498.0, "RPBE": 573.0}], "agreement": {"margin": 25.0, "all methods but RPBE": {"on_each_member's_sign": {"agree": 3, "disagree": 0}, "on_each_pair's_order": {"agree": 0, "disagree": 0, "too_close_to_tell": 3}}, "all methods": {"on_each_member's_sign": {"agree": 3, "disagree": 0}, "on_each_pair's_order": {"agree": 0, "disagree": 0, "too_close_to_tell": 3}}, "r²SCAN+rVV10 against rev-vdW-DF2": {"on_each_member's_sign": {"agree": 3, "disagree": 0}, "on_each_pair's_order": {"agree": 0, "disagree": 0, "too_close_to_tell": 3}, "mean_difference": 25.0, "mean_absolute_difference_as_percent_of_the_mean_size": 5.6, "mean_absolute_difference_in_changes_between_members_as_percent_of_their_mean_size": 100.0}, "optB88-vdW against rev-vdW-DF2": {"on_each_member's_sign": {"agree": 3, "disagree": 0}, "on_each_pair's_order": {"agree": 1, "disagree": 0, "too_close_to_tell": 2}, "mean_difference": 8.33, "mean_absolute_difference_as_percent_of_the_mean_size": 1.9, "mean_absolute_difference_in_changes_between_members_as_percent_of_their_mean_size": 50.0}}}, {"quantity": "the width of the film's window of self-limited growth up to 400 °C, in K (25 for each temperature in it)", "methods_and_checks": ["Our own mean-field simulations of thermal ALD on one face of the film, every 25 °C from 50 to 650 °C, with rate constants from plane-wave DFT: rev-vdW-DF2's structures and vibrations, and each functional's single points. Doses are 10 Pa of the precursor for 2 s and 100 Pa of each co-reactant for 10 s. optB88-vdW is close kin to rev-vdW-DF2, and RPBE has no dispersion, which can give a molecule a false barrier to landing. The model has only the film's own surface and buries free carbon only where a quantity says so, so it can miss the decomposition that ends a real window. It assumes that by-products never return, so that an uphill cycle can run, that a dose of Si or B limits itself, and that just one layer of a compound film can react in a cycle, and mixes freely. It also assumes that H and a co-reactant's own species don't crowd the precursor's, though in DFT's layers they do. Many windows rest on that, so a note gives rev-vdW-DF2's value with shared crowding where it differs. Each cycle has its own list of steps, whose choice can change a carbon-bearing precursor's growth hundreds of times, and decide whether there is any. A full layer can jam, since a step's products need their whole size in it, which can give a false lack of growth. Growth can be very sensitive to those sizes: making one residue 7% smaller cut one cycle's a hundredfold, and giving fragments that differ only in H their own sizes, in place of one, moved some onsets by over 200 K, in several functionals alike. Growth counts as the film's where it's near its composition, the precursor doesn't go on depositing with its residues, and no one foreign solid stays favoured, with over one atom a nm² of its foreign elements on the face, through all the doses (in unlimited growth, the precursor's) of the last cycle, or of most of the last ones where they swing. One usually is after some dose, so a real film may be impure. Growth doesn't count as self-limited where a longer dose of the precursor, or of a co-reactant with Al or Zn, was found to raise the deposit steeply, to several layers. All four functionals put every checked deposition from a halide, a carbonyl or RuO4 too far uphill, by about half of its enthalpy's mean size, so a lack of growth, or etching, may be false even where they agree. This model missed our pass mark against published processes (70% of each outcome right, and temperatures within 50 K, better than guessing their median and 75% in order). So did an earlier version, whose cases guided its changes. It ran at its own doses, on flat faces, and is fitted to no case, but wasn't built blind to any. Growth counted, self-limited or not, at any temperature that the paper tried, unless one foreign solid stayed favoured. The figures are rev-vdW-DF2's. Its new cases are too few for a pass. Of 6 processes that grew the metal, it grew it in 3, but all of those are just old cases with one more dose. In 6 that grew an oxide or a nitride, it grew no metal, but nothing else either. For 7 precursors, its temperatures of decomposition were a mean 219 K from the published ones (42% of the absolute temperature; +162 K with its sign), or 120 K (23%; +40 K) if their carbon can become graphite, against 85 K for guessing their median. Many of the published ones are only upper bounds, and one is disputed. On the old cases, which are no test of the changes, it grew the metal in 19 of the 24 that did (RPBE in 4, and rev-vdW-DF2 in 2 if every adsorbate crowds every other), and wrongly in 3 of the 11 that didn't. It was off by 78 K (16%; +58 K) in 18 lowest reported temperatures of growth, against 47 K for guessing, and by 267 K (50%; +255 K) in 8 of decomposition, or 126 K (24%; +37 K) with graphite, against 86 K. Temperatures outside 50 to 650 °C count as those ends, and without graphite 9 of the 15 precursors didn't decompose below 650 °C. Most of the processes that grew the metal burn the ligands of Ru, Rh or Ir, and none confirms the model's growth from a chloride, or of a silicide or an aluminide. The model also missed our pass mark on published processes for Co, Cu, Ni, Pt, W and four nitrides, with no silicide or aluminide among them. They were listed beforehand, but the model was then changed after runs on closely related cycles, and a few weren't calculated. In rev-vdW-DF2 it grew the metal in 13 of 15 that did (7 if every adsorbate crowds every other, and 4 in RPBE), though two of those were only a Cu precursor's own decomposition. The count stayed at 13 until more of nitrogen's steps were added, which made it 14, but that came after these results had been seen, so the gain is no test. It grew the metal in just 2 of 12 more that had been set aside as poorer tests. It grew a conducting nitride in 2 of 10 that did, and only from 450 °C. Of 28 that gave an oxide, another nitride or nothing, it wrongly grew the conductor in 11 (4 with that crowding), and nothing in 14. With O₂ or O₃ as the only co-reactant, all 12 processes of Co, Cu, Ni and W really gave oxides, but it gave the metal in 7. It was off by a mean 122 K (23% of the absolute temperature; +89 K with its sign) in 11 lowest reported temperatures of growth, most of all on the nitrides, against 79 K for guessing their median. In 11 temperatures of decomposition, many only bounds and none on Cu or Ni, it was off by 264 K (51%; +264 K), or 135 K (26%; +84 K) with graphite, against 66 K. Those figures count as 650 °C the 2 that didn't grow below that, and the 7 that didn't decompose (1 with graphite)."], "members": [{"member": "Ir(100)", "note": "As the precursor lands, a ligand already lets go of much of its hold on the metal, so its binding includes that, and its first barriers aren't those of the whole molecule. Whether a search finds such a form is partly chance, and can make similar precursors' binding differ by over 2 eV. The precursor's carbon has no sink in the model's main runs, so any that stays shuts the face, and limits the growth by assumption. A lack of deposition by the precursor alone, or a window's upper end, is therefore no sign that it's stable. In the other limit, if its carbon can also become graphite with no barrier, which may be too easy, the precursor alone first goes on depositing at 175 °C in rev-vdW-DF2. Only bare C atoms and chains become graphite, so any other fragments can jam the face, and delay that by over 100 K. Near or below the simulated amounts of B*, DFT's layers rebuild the face or react, so their saturation is unsure, and a real face may go on reacting.", "rev-vdW-DF2": 0.0, "r²SCAN+rVV10": 0.0, "optB88-vdW": 0.0, "RPBE": 0.0}, {"member": "Ir(111)", "note": "The precursor's carbon has no sink in the model's main runs, so any that stays shuts the face, and limits the growth by assumption. A lack of deposition by the precursor alone, or a window's upper end, is therefore no sign that it's stable. In the other limit, if its carbon can also become graphite with no barrier, which may be too easy, the precursor alone first goes on depositing at 150 °C in rev-vdW-DF2. Only bare C atoms and chains become graphite, so any other fragments can jam the face, and delay that by over 100 K. Near or below the simulated amounts of B*, DFT's layers rebuild the face or react, so their saturation is unsure, and a real face may go on reacting.", "rev-vdW-DF2": 0.0, "r²SCAN+rVV10": 0.0, "optB88-vdW": 0.0, "RPBE": 0.0}, {"member": "Ir(211)", "note": "In the model all sites are alike, and each fragment and top has the best place that was found, so on this face every site can act as the step's edge, and the terraces have no paths of their own. The precursor's carbon has no sink in the model's main runs, so any that stays shuts the face, and limits the growth by assumption. A lack of deposition by the precursor alone, or a window's upper end, is therefore no sign that it's stable. In the other limit, if its carbon can also become graphite with no barrier, which may be too easy, the precursor alone first goes on depositing at 200 °C in rev-vdW-DF2. Only bare C atoms and chains become graphite, so any other fragments can jam the face, and delay that by over 100 K. Near or below the simulated amounts of B*, DFT's layers rebuild the face or react, so their saturation is unsure, and a real face may go on reacting.", "rev-vdW-DF2": 0.0, "r²SCAN+rVV10": 0.0, "optB88-vdW": 0.0, "RPBE": 0.0}], "agreement": {"margin": 25.0, "all methods but RPBE": {"on_each_member's_sign": {"agree": 0, "disagree": 0, "too_close_to_tell": 3}, "on_each_pair's_order": {"agree": 0, "disagree": 0, "too_close_to_tell": 3}}, "all methods": {"on_each_member's_sign": {"agree": 0, "disagree": 0, "too_close_to_tell": 3}, "on_each_pair's_order": {"agree": 0, "disagree": 0, "too_close_to_tell": 3}}, "r²SCAN+rVV10 against rev-vdW-DF2": {"on_each_member's_sign": {"agree": 0, "disagree": 0, "too_close_to_tell": 3}, "on_each_pair's_order": {"agree": 0, "disagree": 0, "too_close_to_tell": 3}, "mean_difference": 0.0, "mean_absolute_difference_as_percent_of_the_mean_size": null, "mean_absolute_difference_in_changes_between_members_as_percent_of_their_mean_size": null}, "optB88-vdW against rev-vdW-DF2": {"on_each_member's_sign": {"agree": 0, "disagree": 0, "too_close_to_tell": 3}, "on_each_pair's_order": {"agree": 0, "disagree": 0, "too_close_to_tell": 3}, "mean_difference": 0.0, "mean_absolute_difference_as_percent_of_the_mean_size": null, "mean_absolute_difference_in_changes_between_members_as_percent_of_their_mean_size": null}, "RPBE against rev-vdW-DF2": {"on_each_member's_sign": {"agree": 0, "disagree": 0, "too_close_to_tell": 3}, "on_each_pair's_order": {"agree": 0, "disagree": 0, "too_close_to_tell": 3}, "mean_difference": 0.0, "mean_absolute_difference_as_percent_of_the_mean_size": null, "mean_absolute_difference_in_changes_between_members_as_percent_of_their_mean_size": null}}}]}